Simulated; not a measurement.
{"series": "OH replaced by Br, on a rearranged form of amorphous Al₂O₃ with OH", "what_changes": "the coverage", "about": "These values are gathered from the members' own records, and the series may have further members that aren't given here. A pair of members is compared in the methods that have both. The methods disagree on it if two put it in opposite orders, each by more than any stated margin, and it's otherwise too close to tell if one is within that margin. Signs are counted likewise. A percentage is null where the mean size is within the margin. Agreement between methods doesn't show that they're right.", "quantities": [{"quantity": "the mean energy of OH(surface) + HBr(g) → Br(surface) + H₂O(g), in eV"}, {"quantity": "the rise of the vacuum level over the slab's inside, in eV", "methods_and_checks": ["r²SCAN+rVV10, on the lowest structures that a search on learned potentials and DFT's relaxations found. A mean or a change counts from the starting surface. RPBE, rev-vdW-DF2 and HSE06 are single points on the r²SCAN+rVV10 structures and lattice, and of those only rev-vdW-DF2 has dispersion. The cell keeps the untreated lattice, so a modified layer can be strained. Energies have no zero-point, thermal or spin–orbit terms, and none is a barrier. These values haven't been checked against measurements. The starting surface is a rearranged form, which a search with nothing added found below the surface as it was first made. A rebuilt layer's shift of levels depends on the structure that its search ended in, which all the methods share. In 76 such layers a second search moved it by a mean 22% (0.24 eV) in r²SCAN+rVV10, and by up to 2 eV, with a change of sign. It moved 78 plain overlayers' shifts by a mean 4%, and seven of those by 0.05 to 0.5 eV."], "members": [{"member": "0.9 per nm²", "RPBE": 0.7, "rev-vdW-DF2": 0.67, "HSE06": 0.72}, {"member": "1.8 per nm²", "RPBE": 1.41, "rev-vdW-DF2": 1.36, "HSE06": 1.46}, {"member": "3.6 per nm²", "r²SCAN+rVV10": 2.52, "RPBE": 2.44, "rev-vdW-DF2": 2.38, "HSE06": 2.54}, {"member": "5.4 per nm²", "r²SCAN+rVV10": 2.76, "RPBE": 2.66, "rev-vdW-DF2": 2.59, "HSE06": 2.78}]}, {"quantity": "the energy to take off AlBr₃(g), in eV", "methods_and_checks": ["r²SCAN+rVV10. Each value is one local removal from the lowest structure that a search found, with ligands from within 5 Å. What stays behind was only relaxed, so a value is an upper bound, and can jump by several eV between members with the atom that was within reach and how well its hole heals. All the methods share those structures, so their agreement doesn't make such a jump a trend in etching. None has been checked against a measurement. RPBE, rev-vdW-DF2 and HSE06 are single points on the r²SCAN+rVV10 structures and lattice, and of those only rev-vdW-DF2 has dispersion. The cell keeps the untreated lattice, so a modified layer can be strained. Energies have no zero-point, thermal or spin–orbit terms, and none is a barrier."], "members": [{"member": "3.6 per nm²", "note": "Bonds cut: 4 Al–O and 2 Al–Br. It had 1 of its 3 ligands, and took 2 from other atoms. With the rest in its lowest known form it would be 5.52 eV in r²SCAN+rVV10.", "r²SCAN+rVV10": 6.16, "RPBE": 4.57, "rev-vdW-DF2": 5.69, "HSE06": 5.38}, {"member": "5.4 per nm²", "note": "Bonds cut: 2 Al–O and 1 Al–Br. It had 2 of its 3 ligands, and took 1 from other atoms.", "r²SCAN+rVV10": 5.16, "RPBE": 3.08, "rev-vdW-DF2": 4.68, "HSE06": 4.14}], "agreement": {"margin": 0.03, "all methods": {"on_each_member's_sign": {"agree": 2, "disagree": 0}, "on_each_pair's_order": {"agree": 1, "disagree": 0}}, "RPBE against r²SCAN+rVV10": {"on_each_member's_sign": {"agree": 2, "disagree": 0}, "on_each_pair's_order": {"agree": 1, "disagree": 0}, "mean_difference": -1.83, "mean_absolute_difference_as_percent_of_the_mean_size": 32.4, "mean_absolute_difference_in_changes_between_members_as_percent_of_their_mean_size": 49.0}, "rev-vdW-DF2 against r²SCAN+rVV10": {"on_each_member's_sign": {"agree": 2, "disagree": 0}, "on_each_pair's_order": {"agree": 1, "disagree": 0}, "mean_difference": -0.475, "mean_absolute_difference_as_percent_of_the_mean_size": 8.4, "mean_absolute_difference_in_changes_between_members_as_percent_of_their_mean_size": 1.0}, "HSE06 against r²SCAN+rVV10": {"on_each_member's_sign": {"agree": 2, "disagree": 0}, "on_each_pair's_order": {"agree": 1, "disagree": 0}, "mean_difference": -0.9, "mean_absolute_difference_as_percent_of_the_mean_size": 15.9, "mean_absolute_difference_in_changes_between_members_as_percent_of_their_mean_size": 24.0}}}]}